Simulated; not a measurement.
{"title": "Ordered monolayers of R–SH (R = 11-aminoundecyl) on bare TiN(100)", "method": "Plane-wave PAW DFT in VASP 6.6.1, at 0 K with no vibrations. rev-vdW-DF2 relaxed the structures, and r²SCAN+rVV10, optB88-vdW and BEEF-vdW are single points on those. The three vdW-DFs use VASP's recommended PAW datasets at 500 eV, and r²SCAN+rVV10 harder ones at 600 eV. The single points have real-space projectors, a dipole correction and on a metal a finer mesh of k-points than the relaxations. Smearing is Gaussian, of 0.15 eV on a metal and otherwise 0.03, and energies are extrapolated to none. At each density, rigid molecules with extended chains were packed from random starts, the learned potential PET-MAD-S with D3 relaxed and varied the best of those, and DFT relaxed the lowest few. The free molecule is the lowest of up to four conformers, with its chain extended.", "known_errors": "This kind of calculation missed our marks against measured monolayers, each of which was compared at its measured density, or else at the one with the lowest energy per molecule. For 33 layers the change of work function was off by 0.5 to 0.6 eV (69 to 87%, by the functional), mostly too negative, which is about as poor as guessing one value. Only 8 of those were measured from a clean face, and there rev-vdW-DF2 was off by 0.4 eV (56%). The tilts of 22 were off by 23° (109%), mostly too large. The thicknesses of 13 were off by 18%, and the densities of 18 by 19%, both mostly too small. The energies are unchecked. A second, harder search of 55 random layers found a packing over 0.1 eV lower for 3 of them, by up to 0.3 eV (16%). It moved their changes of work function, which depend strongly on the packing, by about 0.14 eV (12%) on average, and by up to 1.6 eV. Finer k-points moved 16 layers' energies by at most 0.02 eV (0.3% on average). The layer is a perfect crystal with at most three molecules in its cell, on a flat face. So small a cell can space the heads unevenly, which overstates a layer's crowding. A real layer has disordered chains, domains and pinholes, and may rebuild the face, as thiolates do on Cu, Ag and Au by binding adatoms. The search started from the stated form of the head, with acidic protons free to move, so another form may be lower. No barrier to forming the layer, or to its falling apart, was calculated. The energies leave out the entropy that a gas loses on binding, and any solvent, so they don't by themselves say which density forms. ", "face": {"name": "bare TiN(100)", "made": "The slab was cut from the bulk crystal, with 4 atomic layers. The lowest 2 are held at the bulk's places. It keeps the lattice constants of r²SCAN+rVV10, and was relaxed again in each layer's own cell."}, "molecule": {"formula": "C₁₁H₂₅NS", "smiles": "SCCCCCCCCCCCN", "R": "11-aminoundecyl"}, "equation": "R–SH → RS* + ½ H₂", "notation": "* marks what is on the face, and a negative energy is downhill from the clean face and the gas. A tilt is from the face's normal, and the thickness runs from the clean face's highest atom to each molecule's highest, both other than H, and is averaged over the cell's molecules. The change of work function is that of the vacuum level over the face, against that under the slab.", "layers": [{"molecules_per_nm²": 4.48, "area_per_molecule_Å²": 22.3, "molecules_in_the_cell": 2, "k_points": "4×10", "energy_of_the_equation_per_molecule_eV": {"rev-vdW-DF2": -2.14, "r²SCAN+rVV10": -2.29, "optB88-vdW": -2.62, "BEEF-vdW": -1.72}, "energy_per_area_in_rev-vdW-DF2_eV_per_nm²": -9.6, "change_of_work_function_eV": {"rev-vdW-DF2": 1.12, "r²SCAN+rVV10": 1.33, "optB88-vdW": 1.18, "BEEF-vdW": 1.29}, "work_function_of_the_clean_slab_eV": {"rev-vdW-DF2": 3.19, "r²SCAN+rVV10": 2.78, "optB88-vdW": 3.19, "BEEF-vdW": 3.14}, "tilt_of_each_tail_degrees": [37, 37], "thickness_Å": 14.5, "gauche_bonds_within_the_cell's_tails": 0, "each_molecule's_bonds_to_the_face_Å": ["S–Ti 2.38", "S–Ti 2.54, S–Ti 2.74"], "packings_relaxed_with_the_potential": 80, "DFT's_other_packings_above_it_eV_per_molecule": [0.01, 0.07]}, {"molecules_per_nm²": 3.74, "area_per_molecule_Å²": 26.8, "molecules_in_the_cell": 1, "k_points": "7×10", "energy_of_the_equation_per_molecule_eV": {"rev-vdW-DF2": -2.06, "r²SCAN+rVV10": -2.29, "optB88-vdW": -2.55, "BEEF-vdW": -1.34}, "energy_per_area_in_rev-vdW-DF2_eV_per_nm²": -7.7, "change_of_work_function_eV": {"rev-vdW-DF2": 1.59, "r²SCAN+rVV10": 1.77, "optB88-vdW": 1.64, "BEEF-vdW": 1.71}, "work_function_of_the_clean_slab_eV": {"rev-vdW-DF2": 3.2, "r²SCAN+rVV10": 2.8, "optB88-vdW": 3.2, "BEEF-vdW": 3.15}, "tilt_of_each_tail_degrees": [54], "thickness_Å": 11.2, "gauche_bonds_within_the_cell's_tails": 0, "each_molecule's_bonds_to_the_face_Å": ["S–Ti 2.58, S–Ti 2.70"], "packings_relaxed_with_the_potential": 57, "DFT's_other_packings_above_it_eV_per_molecule": [0.0, 0.0]}, {"molecules_per_nm²": 3.2, "area_per_molecule_Å²": 31.2, "molecules_in_the_cell": 2, "k_points": "5×6", "energy_of_the_equation_per_molecule_eV": {"rev-vdW-DF2": -2.13, "r²SCAN+rVV10": -2.31, "optB88-vdW": -2.6, "BEEF-vdW": -1.64}, "energy_per_area_in_rev-vdW-DF2_eV_per_nm²": -6.8, "change_of_work_function_eV": {"rev-vdW-DF2": -0.15, "r²SCAN+rVV10": 0.02, "optB88-vdW": -0.11, "BEEF-vdW": 0.01}, "work_function_of_the_clean_slab_eV": {"rev-vdW-DF2": 3.18, "r²SCAN+rVV10": 2.79, "optB88-vdW": 3.19, "BEEF-vdW": 3.14}, "tilt_of_each_tail_degrees": [55, 57], "thickness_Å": 10.2, "gauche_bonds_within_the_cell's_tails": 0, "each_molecule's_bonds_to_the_face_Å": ["S–Ti 2.63, S–Ti 2.65", "S–Ti 2.62, S–Ti 2.62"], "packings_relaxed_with_the_potential": 80, "DFT's_other_packings_above_it_eV_per_molecule": [0.09, 0.12]}], "between_the_densities": {"molecules_per_nm²_with_the_lowest_energy_per_molecule": {"rev-vdW-DF2": 4.48, "r²SCAN+rVV10": 3.2, "optB88-vdW": 4.48, "BEEF-vdW": 4.48}, "one_density_is_within_0.05_eV_of_the_lowest_in_every_method": true, "energy_of_each_added_molecule_eV": {"from 3.20 to 3.74 per nm²": {"rev-vdW-DF2": -1.6, "r²SCAN+rVV10": -2.2, "optB88-vdW": -2.2, "BEEF-vdW": 0.4}, "from 3.74 to 4.48 per nm²": {"rev-vdW-DF2": -2.5, "r²SCAN+rVV10": -2.3, "optB88-vdW": -3.0, "BEEF-vdW": -3.6}}, "note": "An added molecule's energy is a small difference between two layers, which magnifies their errors several times."}, "structure_of_one_layer": {"molecules_per_nm²": 4.48, "cell_Å": [[-0.0, 10.77, 0.0], [-4.142, -0.828, 0.0], [0.0, 0.0, 42.0]], "atoms_Å": ["Ti -0.41 2.07 1.00 held", "N -2.49 1.66 1.00 held", "Ti -2.49 1.66 3.11 held", "N -0.41 2.07 3.11 held", "Ti -0.40 2.07 5.22", "N -2.48 1.66 5.26", "Ti -2.46 1.64 7.37", "N -2.89 3.71 7.37", "Ti -2.90 3.73 1.00 held", "N -0.83 4.14 1.00 held", "Ti -0.83 4.14 3.11 held", "N -2.90 3.73 3.11 held", "Ti -2.90 3.74 5.24", "N -0.82 4.14 5.25", "Ti -0.82 4.15 7.26", "N -1.23 6.22 7.30", "Ti -3.73 7.87 1.00 held", "N -1.66 8.28 1.00 held", "Ti -1.66 8.28 3.11 held", "N -3.73 7.87 3.11 held", "Ti -3.73 7.85 5.25", "N -1.67 8.28 5.25", "Ti -1.67 8.27 7.26", "N -2.12 -0.47 7.29", "Ti -2.07 -0.41 1.00 held", "N 0.00 0.00 1.00 held", "Ti 0.00 0.00 3.11 held", "N -2.07 -0.41 3.11 held", "Ti -2.09 -0.41 5.23", "N -0.01 -0.01 5.27", "Ti -0.04 0.02 7.36", "N -0.36 2.12 7.26", "Ti -1.24 6.21 1.00 held", "N -3.31 5.80 1.00 held", "Ti -3.31 5.80 3.11 held", "N -1.24 6.21 3.11 held", "Ti -1.24 6.22 5.22", "N -3.31 5.80 5.25", "Ti -3.31 5.79 7.47", "N -3.75 7.87 7.38", "S 1.06 6.49 9.84", "C 1.64 8.15 10.35", "C 2.03 8.15 11.83", "C 2.41 9.54 12.35", "C 2.76 9.53 13.84", "C 3.10 10.91 14.39", "C 3.44 10.90 15.88", "C 3.77 12.29 16.44", "C 4.09 12.29 17.93", "C 4.40 13.69 18.47", "C 4.71 13.73 19.96", "C 4.98 15.14 20.47", "N 5.31 15.14 21.90", "H 0.85 8.89 10.15", "H 2.55 8.40 9.75", "H 1.19 7.76 12.42", "H 2.88 7.46 11.97", "H 3.26 9.95 11.76", "H 1.57 10.24 12.17", "H 1.91 9.11 14.41", "H 3.61 8.84 14.01", "H 3.96 11.34 13.83", "H 2.25 11.60 14.22", "H 4.30 10.22 16.06", "H 2.59 10.47 16.45", "H 2.91 12.96 16.25", "H 4.62 12.72 15.88", "H 3.25 11.86 18.50", "H 4.96 11.63 18.12", "H 3.53 14.35 18.26", "H 5.25 14.12 17.90", "H 5.60 13.10 20.18", "H 3.87 13.30 20.54", "H 4.10 15.78 20.22", "H 5.84 15.57 19.92", "H 5.43 16.11 22.23", "H 4.53 14.75 22.43", "S -1.45 0.84 9.56", "C -0.85 2.38 10.33", "C -0.36 2.23 11.77", "C -0.06 3.61 12.37", "C 0.41 3.58 13.82", "C 0.62 4.99 14.38", "C 1.11 5.00 15.83", "C 1.29 6.41 16.40", "C 1.78 6.41 17.84", "C 1.96 7.81 18.43", "C 2.45 7.80 19.88", "C 2.65 9.19 20.45", "N 3.18 9.12 21.83", "H -1.68 3.11 10.30", "H -0.03 2.79 9.71", "H -1.12 1.71 12.37", "H 0.55 1.60 11.78", "H 0.69 4.13 11.74", "H -0.98 4.22 12.29", "H -0.33 3.04 14.44", "H 1.35 3.00 13.90", "H 1.34 5.53 13.74", "H -0.33 5.55 14.32", "H 2.07 4.45 15.90", "H 0.40 4.44 16.46", "H 0.33 6.95 16.34", "H 2.00 6.97 15.76", "H 1.07 5.84 18.47", "H 2.75 5.86 17.90", "H 1.00 8.36 18.37", "H 2.68 8.38 17.80", "H 3.41 7.24 19.95", "H 1.72 7.26 20.51", "H 1.70 9.76 20.38", "H 3.39 9.74 19.84", "H 3.32 10.06 22.20", "H 2.49 8.66 22.43"]}, "run_times": ["rev-vdW-DF2 relaxation of a molecule in VASP, with the learned potential PET-MAD-S choosing the steps, 3 runs (38 atoms): 354 to 620 s each on 32 vCPUs (AMD EPYC, Intel Xeon).", "single points of a molecule in VASP, in rev-vdW-DF2, optB88-vdW, BEEF-vdW (38 atoms): 423 s on 32 vCPUs (AMD EPYC).", "single points of a molecule in VASP, in r²SCAN+rVV10 (38 atoms): 360 s on 32 vCPUs (AMD EPYC).", "rev-vdW-DF2 relaxation of a molecule in VASP, with the learned potential PET-MAD-S choosing the steps (2 atoms): 160 s on 8 vCPUs (AMD EPYC).", "single points of a molecule in VASP, in rev-vdW-DF2, optB88-vdW, BEEF-vdW (2 atoms): 206 s on 8 vCPUs (AMD EPYC).", "single points of a molecule in VASP, in r²SCAN+rVV10 (2 atoms): 183 s on 8 vCPUs (AMD EPYC).", "search over packings with the learned potential PET-MAD-S and D3, 2 runs (114 to 130 atoms): 373 to 421 s each on 32 vCPUs (AMD EPYC).", "rev-vdW-DF2 relaxation in VASP, with the learned potential PET-MAD-S choosing the steps, 11 runs (56 to 130 atoms): 1,123 to 5,606 s each on 32 vCPUs (AMD EPYC, Intel Xeon).", "rev-vdW-DF2 relaxation in VASP, with the learned potential PET-MAD-S choosing the steps, 5 runs (24 to 40 atoms): 1,308 to 7,498 s each on 16 vCPUs (AMD EPYC, Intel Xeon).", "single points in VASP, in rev-vdW-DF2, optB88-vdW, BEEF-vdW, 5 runs (56 to 130 atoms): 2,106 to 5,877 s each on 32 vCPUs (AMD EPYC, Intel Xeon).", "single points in VASP, in rev-vdW-DF2, optB88-vdW, BEEF-vdW, 3 runs (24 to 40 atoms): 1,987 to 7,409 s each on 16 vCPUs (AMD EPYC).", "single points in VASP, in r²SCAN+rVV10, 6 runs (24 to 130 atoms): 3,061 to 12,022 s each on 32 vCPUs (AMD EPYC).", "single points in VASP, in rev-vdW-DF2, with spin, 3 runs (61 to 130 atoms): 892 to 3,123 s each on 32 vCPUs (AMD EPYC).", "search over packings with the learned potential PET-MAD-S and D3 (61 atoms): 218 s on 16 vCPUs (Intel Xeon)."]}